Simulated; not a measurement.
{"material": "Pmn2₁ WTe₂(001) on Amm2 BaTiO₃(010)", "family": "metals on semiconductors and insulators", "design": {"substrate": "BaTiO3 Amm2", "film": "WTe2", "fit": 1}, "method": "One abrupt interface between two stoichiometric slabs in vacuum, at 0 K, with the film strained to the substrate. Indices are on the axes of each space group's standard setting. Each crystal was relaxed beforehand in r²SCAN+rVV10 in VASP. The learned potential PET-MAD ranked its faces and endings, and with D3 chose the arrangement, and but for magnetic metals and some other magnets set the film's thinning and inner displacements and each slab's far face, which DFT holds as they are. r²SCAN+rVV10 in our DFT code (PAW, 480 eV, dipole correction) relaxed up to 6 Å on each side of the interface, and the same atoms of each slab alone, for up to three pairs of endings. The values are those of the pair with the highest work of separation less the cost of its two cuts, which is the potential's less what the bare slabs gain in DFT. Band edges are those of the unstrained bulk crystals in HSE06, plus any spin–orbit shift from r²SCAN in VASP, lined up by the atoms' potentials in each slab's middle, and followed to the interface along any field there.", "check_against_measurements": {"summary": "The barriers were compared with published measurements on 249 pairs, whatever face was measured and with a pair's two barriers related by its measured gap, and were 0.45 eV off for electrons and 0.53 for holes (root mean square), with the largest misses on wide gaps. Their differences between two substrates under one metal beat predicting none, though for electrons only narrowly without the gaps of over 5 eV, but those between two metals on one substrate didn't: they were 0.44 eV off against 0.38, though 70% of those measured at 0.2 eV or more had the right sign. The works were compared with those of 62 pairs, mostly from liquid drops on ceramics or glass and then raised by 28% (the median by which the solid metals' calculated surface energies exceed their liquids' measured surface tensions), and were 0.76 J/m² too high on average, most of all on nitrides, SiC and diamond, and their differences were worse than predicting none (1.04 against 0.54 J/m²). The dipole is unchecked. Where two metals' barriers were calculated to differ by 0.65 eV or more, the measured difference was typically a third of that, so a ranking of metals is the calculation's, and may not hold in real contacts. The 25 electron barriers that were calculated at 0.6 eV or less, with 1.5 eV or more for holes, were 0.5 eV too low on average. About a fifth of the library was added after this comparison: most of its magnets, ordered alloys and semimetals, every crystal of over 24 atoms, and those with Pr, Nd or a noble gas. Eleven electron barriers with those metals, seven of them Cr's, were then 0.77 eV off, or 0.43 without Cr on BN, which was 2.2 eV too low. Three more were stopped unfinished.", "properties": {"electron barrier": {"bar": "missed, with an error in a change of substrate of 0.63 eV, against a bar of 0.40 and 1.31 for predicting no change", "least_change_taken_as_resolved": "0.65 eV"}, "hole barrier": {"bar": "missed, with an error in a change of substrate of 0.80 eV, against a bar of 0.40 and 1.71 for predicting no change", "least_change_taken_as_resolved": "0.8 eV"}}, "failed": {"a barrier's change between two metals on one substrate": "an error of 0.44 eV, against a bar of 0.40 and 0.38 for predicting no change", "work of separation": "an error in a change of 1.04 J/m², against a bar of 0.45 and 0.54 for predicting no change"}}, "known_limit": "Against measurements of liquid metals on crystals with a gap, this method's works of separation did worse than predicting no change. They are those of ideal, clean faces, and can be many times the measured ones, above all on diamond, SiC and nitrides.", "warnings": ["Nothing tests how far the two crystals would react in time, or whether this interface could be grown. Other faces, endings or oxygen contents can give very different values."], "caution": "Some of these results are doubtful; see the notes after them.", "substrate": {"formula": "BaTiO3", "space_group": "Amm2", "lattice_lengths_A": [3.972, 5.668, 5.683], "face": "(010)", "cells_in_the_ending": 1, "outer_planes_before_relaxing": "O, BaTiO at 1.4 Å, O₂ at 2.8 Å (the cut goes through a plane of O₂, and leaves it partly filled, with O)", "on_the_relaxed_bare_face": "each element's outermost atom lies at a depth of 0.0 Å for O, 1.1 Å for Ba and 1.2 Å for Ti", "hse06_gap_eV": 3.52, "r2scan_rvv10_gap_without_spin_orbit_coupling_eV": 2.44, "spin_orbit_coupling_included": true, "bare_ionisation_energy_eV": 6.99, "bare_electron_affinity_eV": 3.47}, "film": {"formula": "WTe2", "space_group": "Pmn2_1", "lattice_lengths_A": [3.497, 6.279, 14.387], "face": "(001)", "cells_in_the_ending": 1, "outer_planes_before_relaxing": "Te, Te at 0.6 Å, W₂ at 2.1 Å", "on_the_relaxed_bare_face": "each element's outermost atom lies at a depth of 0.0 Å for Te and 2.0 Å for W", "note": "The lattice lengths are the unstrained crystal's, and the bare levels the strained film's.", "bare_work_function_eV": 4.63}, "fit": "5 cells of WTe₂(001) on 5 of BaTiO₃(010), with [2-10] along [201], in 112.9 Å² and 235 atoms; the film is strained by +4.4% and −1.5% in the plane and −1.1% along its normal", "values": {"electron_barrier_eV": 1.14, "hole_barrier_eV": 2.38, "work_of_separation_J_per_m2": 0.32, "shortest_distance_across_A": 2.92, "interface_dipole_eV": 0.02}, "standard_errors": {}, "definitions": {"electron_barrier_eV": "The substrate's conduction edge less the Fermi level.", "hole_barrier_eV": "The Fermi level less the substrate's valence edge.", "work_of_separation_J_per_m2": "The energy to part the interface into two relaxed slabs, with the film still strained.", "shortest_distance_across_A": "The shortest distance between an atom of the substrate and one of the film.", "interface_dipole_eV": "How far joining raises the film's levels against the substrate's, from where a common vacuum level puts them."}, "search": ["the learned potential PET-MAD, with D3's dispersion, relaxed 32 placings, and has a work of separation of 0.37 J/m² for this one", "BaTiO₃ ends, before relaxing and in one cell of its face, in O, BaTiO at 1.4 Å, O₂ at 2.8 Å (the cut goes through a plane of O₂, and leaves it partly filled, with O)", "WTe₂ ends, before relaxing and in one cell of its face, in Te, Te at 0.6 Å, W₂ at 2.1 Å"], "other_endings": [], "bonding": "shortest distance across 2.92 Å (Te–O, the film's atom first); contacts within 1.17 times their covalent radii and 0.7 Å of both atoms' shortest: Te–Ba 1.8 per nm² at 3.84–4.11 Å", "structure": {"cell_A": [[-7.943, 5.683, 0.0], [-3.972, -11.367, 0.0], [0.0, 0.0, 46.08]], "symbols": "O Ba Ti O O O Ba Ti O O O Ba Ti O O O Ba Ti O O O Ba Ti O O O Ba Ti O O O Ba Ti O O O Ba Ti O O O Ba Ti O O O Ba Ti O O O Ba Ti O O O Ba Ti O O O Ba Ti O O O Ba Ti O O O Ba Ti O O O Ba Ti O O O Ba Ti O O O Ba Ti O O O Ba Ti O O O Ba Ti O O O Ba Ti O O O Ba Ti O O O Ba Ti O O O Ba Ti O O O Ba Ti O O O Ba Ti O O O Ba Ti O O O Ba Ti O O O Ba Ti O O O Ba Ti O O O Ba Ti O O O Ba Ti O O O Ba Ti O O O Ba Ti O O O Ba Ti O O Te Te W W Te Te Te Te W W Te Te Te Te W W Te Te Te Te W W Te Te Te Te W W Te Te Te Te W W Te Te Te Te W W Te Te Te Te W W Te Te Te Te W W Te Te Te Te W W Te Te", "substrate_atoms": 175, "positions_from_the_learned_potential_A": [[-5.96, -4.27, 6.59], [-7.94, -5.68, 7.65], [-5.95, -3.06, 7.83], [-7.95, -2.67, 7.74], [-5.96, -4.17, 9.25], [-5.96, -1.25, 9.13], [-7.94, -2.83, 10.63], [-5.95, -0.08, 10.58], [-7.95, -5.62, 10.58], [-5.96, -1.33, 11.99], [-5.96, -4.17, 12.04], [-7.94, -5.68, 13.43], [-5.96, -2.9, 13.43], [-7.94, -2.76, 13.43], [-5.96, -4.17, 14.83], [-5.96, -1.33, 14.87], [-7.94, -2.83, 16.27], [-5.96, -0.06, 16.27], [-7.94, -5.61, 16.27], [-5.96, -1.33, 17.66], [-5.96, -4.17, 17.71], [-7.94, -5.68, 19.1], [-5.96, -2.9, 19.1], [-7.94, -2.76, 19.1], [-5.95, -4.16, 20.47], [-5.95, -1.34, 20.59], [-7.95, -2.82, 21.91], [-6.01, -0.08, 21.98], [-7.91, -5.61, 21.97], [-5.94, -1.23, 23.43], [-5.94, -4.12, 23.23], [-7.97, -5.69, 24.96], [-5.95, -3.07, 24.69], [-7.91, -2.67, 24.8], [-5.96, -4.38, 25.85], [-5.96, 1.42, 6.59], [-7.94, 0.01, 7.65], [-5.95, 2.63, 7.83], [-7.95, 3.01, 7.74], [-5.96, 1.51, 9.25], [-9.93, -6.93, 9.13], [-7.94, 2.85, 10.63], [-9.92, -5.77, 10.58], [-7.95, 0.06, 10.58], [-9.93, -7.01, 11.99], [-5.96, 1.51, 12.04], [-7.94, 0.01, 13.43], [-5.96, 2.78, 13.43], [-7.94, 2.92, 13.43], [-5.96, 1.51, 14.83], [-9.93, -7.01, 14.87], [-7.94, 2.85, 16.27], [-9.93, -5.74, 16.27], [-7.94, 0.08, 16.27], [-9.93, -7.01, 17.66], [-5.96, 1.51, 17.71], [-7.94, 0.01, 19.1], [-5.96, 2.78, 19.1], [-7.94, 2.92, 19.1], [-5.95, 1.53, 20.47], [-9.93, -7.01, 20.58], [-7.96, 2.86, 21.89], [-9.98, -5.75, 21.97], [-7.91, 0.08, 21.97], [-9.92, -6.92, 23.43], [-5.95, 1.54, 23.27], [-7.92, 0.01, 24.94], [-5.96, 2.69, 24.65], [-7.95, 3.03, 24.73], [-5.94, 1.53, 25.94], [-1.99, -4.27, 6.59], [-3.97, -5.68, 7.65], [-1.98, -3.06, 7.83], [-3.98, -2.67, 7.74], [-1.99, -4.17, 9.25], [-1.99, -1.25, 9.13], [-3.97, -2.83, 10.63], [-1.98, -0.08, 10.58], [-3.97, -5.62, 10.58], [-1.99, -1.33, 11.99], [-1.99, -4.17, 12.04], [-3.97, -5.68, 13.43], [-1.99, -2.9, 13.43], [-3.97, -2.76, 13.43], [-1.99, -4.17, 14.83], [-1.99, -1.33, 14.87], [-3.97, -2.83, 16.27], [-1.99, -0.06, 16.27], [-3.97, -5.61, 16.27], [-1.99, -1.33, 17.66], [-1.99, -4.17, 17.71], [-3.97, -5.68, 19.1], [-1.99, -2.9, 19.1], [-3.97, -2.76, 19.1], [-1.98, -4.16, 20.47], [-1.98, -1.33, 20.59], [-3.98, -2.82, 21.9], [-2.06, -0.07, 21.99], [-3.93, -5.61, 21.97], [-2.01, -1.22, 23.45], [-1.98, -4.14, 23.27], [-3.94, -5.68, 24.93], [-1.97, -3.03, 24.69], [-3.99, -2.68, 24.81], [-1.94, -4.25, 25.93], [-1.99, 1.42, 6.59], [-3.97, 0.01, 7.65], [-5.95, -8.74, 7.83], [-7.95, -8.35, 7.74], [-5.96, -9.85, 9.25], [-5.96, -6.93, 9.13], [-7.94, -8.51, 10.63], [-5.95, -5.77, 10.58], [-3.97, 0.06, 10.58], [-5.96, -7.01, 11.99], [-5.96, -9.85, 12.04], [-3.97, 0.01, 13.43], [-5.96, -8.58, 13.43], [-7.94, -8.45, 13.43], [-5.96, -9.85, 14.83], [-5.96, -7.01, 14.87], [-7.94, -8.52, 16.27], [-5.96, -5.74, 16.27], [-3.97, 0.08, 16.27], [-5.96, -7.01, 17.66], [-5.96, -9.85, 17.71], [-3.97, 0.01, 19.1], [-5.96, -8.58, 19.1], [-7.94, -8.45, 19.1], [-5.95, -9.84, 20.48], [-5.95, -7.02, 20.59], [-7.95, -8.5, 21.89], [-6.01, -5.76, 21.98], [-3.95, 0.09, 21.96], [-5.94, -6.91, 23.44], [-5.94, -9.82, 23.27], [-3.99, 0.01, 25.04], [-5.98, -8.71, 24.69], [-7.93, -8.34, 24.75], [-2.02, 1.44, 25.94], [-9.93, -4.27, 6.59], [-11.91, -5.68, 7.65], [-9.92, -3.06, 7.83], [-3.98, -8.35, 7.74], [-9.93, -4.17, 9.25], [-9.93, -1.25, 9.13], [-3.97, -8.51, 10.63], [-9.92, -0.08, 10.58], [-3.97, -11.3, 10.58], [-9.93, -1.33, 11.99], [-9.93, -4.17, 12.04], [-3.97, -11.36, 13.43], [-9.93, -2.9, 13.43], [-3.97, -8.45, 13.43], [-9.93, -4.17, 14.83], [-9.93, -1.33, 14.87], [-3.97, -8.52, 16.27], [-9.93, -0.06, 16.27], [-3.97, -11.29, 16.27], [-9.93, -1.33, 17.66], [-9.93, -4.17, 17.71], [-3.97, -11.36, 19.1], [-9.93, -2.9, 19.1], [-3.97, -8.45, 19.1], [-9.93, -4.16, 20.48], [-9.92, -1.34, 20.58], [-3.98, -8.5, 21.9], [-2.04, -5.76, 21.98], [-11.88, -5.6, 21.98], [-9.9, -1.24, 23.44], [-9.91, -4.14, 23.28], [-3.98, -11.34, 24.89], [-9.92, -3.03, 24.71], [-3.96, -8.36, 24.8], [-9.93, -4.26, 25.94], [-9.22, -0.05, 39.49], [-4.82, -4.61, 38.9], [-2.31, -4.18, 37.53], [-7.58, 0.17, 37.35], [-3.47, -6.23, 36.0], [-8.61, 1.73, 35.39], [-4.34, -4.65, 32.37], [-8.77, -0.11, 31.79], [-3.32, -6.34, 30.48], [-6.07, -4.72, 30.3], [-2.26, -4.15, 29.09], [-5.08, -6.47, 28.44], [-2.07, -2.33, 39.49], [-5.62, -1.2, 38.9], [-3.1, -0.77, 37.53], [-8.37, 3.58, 37.35], [-4.27, -2.82, 36.0], [-1.46, -0.55, 35.39], [-5.23, -1.24, 32.54], [-1.65, -2.31, 31.87], [-4.17, -2.65, 30.52], [-6.83, -1.62, 30.38], [-2.99, -0.75, 28.85], [-5.73, -2.94, 28.34], [-8.42, -3.46, 39.49], [-4.03, -8.02, 38.9], [-9.46, -1.91, 37.53], [-6.78, -3.24, 37.35], [-10.62, -3.95, 36.0], [-7.81, -1.68, 35.39], [-3.61, -8.12, 32.45], [-8.01, -3.56, 31.91], [-10.49, -3.95, 30.47], [-5.23, -8.46, 30.3], [-9.33, -1.93, 28.9], [-4.14, -9.86, 28.32], [-7.63, -6.87, 39.49], [-11.18, -5.74, 38.9], [-8.66, -5.32, 37.53], [-5.99, -6.65, 37.35], [-5.86, 4.0, 36.0], [-7.02, -5.09, 35.39], [-10.76, -5.79, 32.43], [-7.15, -6.9, 31.73], [-9.71, -7.23, 30.43], [-0.48, -0.34, 30.26], [-8.53, -5.26, 28.88], [-7.36, 3.8, 28.3], [-2.86, 1.08, 39.49], [-6.41, 2.21, 38.9], [-3.9, 2.64, 37.53], [-5.19, -10.06, 37.35], [-5.06, 0.59, 36.0], [-6.22, -8.5, 35.39], [-5.9, 2.2, 32.35], [-2.44, 0.96, 31.85], [-4.91, 0.46, 30.49], [-7.68, 2.08, 30.34], [-3.83, 2.59, 28.97], [-6.71, 0.33, 28.5]], "relaxed_positions_A": [[-5.96, -4.27, 6.59], [-7.94, -5.68, 7.65], [-5.95, -3.06, 7.83], [-7.95, -2.67, 7.74], [-5.96, -4.17, 9.25], [-5.96, -1.25, 9.13], [-7.94, -2.83, 10.63], [-5.95, -0.08, 10.58], [-7.95, -5.62, 10.58], [-5.96, -1.33, 11.99], [-5.96, -4.17, 12.04], [-7.94, -5.68, 13.43], [-5.96, -2.9, 13.43], [-7.94, -2.76, 13.43], [-5.96, -4.17, 14.83], [-5.96, -1.33, 14.87], [-7.94, -2.83, 16.27], [-5.96, -0.06, 16.27], [-7.94, -5.61, 16.27], [-5.96, -1.33, 17.66], [-5.96, -4.17, 17.71], [-7.94, -5.68, 19.1], [-5.96, -2.9, 19.1], [-7.94, -2.76, 19.1], [-5.95, -4.16, 20.47], [-5.95, -1.33, 20.57], [-7.95, -2.81, 21.91], [-6.0, -0.07, 21.97], [-7.91, -5.6, 21.96], [-5.94, -1.23, 23.42], [-5.94, -4.13, 23.24], [-7.96, -5.67, 24.95], [-5.95, -3.05, 24.69], [-7.91, -2.67, 24.79], [-5.95, -4.34, 25.88], [-5.96, 1.42, 6.59], [-7.94, 0.01, 7.65], [-5.95, 2.63, 7.83], [-7.95, 3.01, 7.74], [-5.96, 1.51, 9.25], [-9.93, -6.93, 9.13], [-7.94, 2.85, 10.63], [-9.92, -5.77, 10.58], [-7.95, 0.06, 10.58], [-9.93, -7.01, 11.99], [-5.96, 1.51, 12.04], [-7.94, 0.01, 13.43], [-5.96, 2.78, 13.43], [-7.94, 2.92, 13.43], [-5.96, 1.51, 14.83], [-9.93, -7.01, 14.87], [-7.94, 2.85, 16.27], [-9.93, -5.74, 16.27], [-7.94, 0.08, 16.27], [-9.93, -7.01, 17.66], [-5.96, 1.51, 17.71], [-7.94, 0.01, 19.1], [-5.96, 2.78, 19.1], [-7.94, 2.92, 19.1], [-5.95, 1.53, 20.48], [-9.92, -7.01, 20.58], [-7.96, 2.87, 21.9], [-9.98, -5.74, 21.96], [-7.91, 0.09, 21.96], [-9.92, -6.91, 23.43], [-5.95, 1.53, 23.28], [-7.93, 0.03, 24.88], [-5.96, 2.7, 24.65], [-7.95, 3.04, 24.72], [-5.95, 1.54, 25.95], [-1.99, -4.27, 6.59], [-3.97, -5.68, 7.65], [-1.98, -3.06, 7.83], [-3.98, -2.67, 7.74], [-1.99, -4.17, 9.25], [-1.99, -1.25, 9.13], [-3.97, -2.83, 10.63], [-1.98, -0.08, 10.58], [-3.97, -5.62, 10.58], [-1.99, -1.33, 11.99], [-1.99, -4.17, 12.04], [-3.97, -5.68, 13.43], [-1.99, -2.9, 13.43], [-3.97, -2.76, 13.43], [-1.99, -4.17, 14.83], [-1.99, -1.33, 14.87], [-3.97, -2.83, 16.27], [-1.99, -0.06, 16.27], [-3.97, -5.61, 16.27], [-1.99, -1.33, 17.66], [-1.99, -4.17, 17.71], [-3.97, -5.68, 19.1], [-1.99, -2.9, 19.1], [-3.97, -2.76, 19.1], [-1.98, -4.16, 20.47], [-1.98, -1.33, 20.58], [-3.98, -2.81, 21.91], [-2.05, -0.07, 21.97], [-3.93, -5.6, 21.96], [-2.01, -1.22, 23.43], [-1.98, -4.14, 23.26], [-3.94, -5.67, 24.88], [-1.98, -3.02, 24.68], [-3.98, -2.67, 24.79], [-1.94, -4.25, 25.91], [-1.99, 1.42, 6.59], [-3.97, 0.01, 7.65], [-5.95, -8.74, 7.83], [-7.95, -8.35, 7.74], [-5.96, -9.85, 9.25], [-5.96, -6.93, 9.13], [-7.94, -8.51, 10.63], [-5.95, -5.77, 10.58], [-3.97, 0.06, 10.58], [-5.96, -7.01, 11.99], [-5.96, -9.85, 12.04], [-3.97, 0.01, 13.43], [-5.96, -8.58, 13.43], [-7.94, -8.45, 13.43], [-5.96, -9.85, 14.83], [-5.96, -7.01, 14.87], [-7.94, -8.52, 16.27], [-5.96, -5.74, 16.27], [-3.97, 0.08, 16.27], [-5.96, -7.01, 17.66], [-5.96, -9.85, 17.71], [-3.97, 0.01, 19.1], [-5.96, -8.58, 19.1], [-7.94, -8.45, 19.1], [-5.95, -9.84, 20.48], [-5.95, -7.02, 20.58], [-7.95, -8.49, 21.9], [-6.01, -5.75, 21.97], [-3.95, 0.09, 21.95], [-5.94, -6.9, 23.43], [-5.94, -9.82, 23.27], [-3.99, 0.04, 24.98], [-5.97, -8.69, 24.68], [-7.93, -8.34, 24.73], [-2.01, 1.46, 25.94], [-9.93, -4.27, 6.59], [-11.91, -5.68, 7.65], [-9.92, -3.06, 7.83], [-3.98, -8.35, 7.74], [-9.93, -4.17, 9.25], [-9.93, -1.25, 9.13], [-3.97, -8.51, 10.63], [-9.92, -0.08, 10.58], [-3.97, -11.3, 10.58], [-9.93, -1.33, 11.99], [-9.93, -4.17, 12.04], [-3.97, -11.36, 13.43], [-9.93, -2.9, 13.43], [-3.97, -8.45, 13.43], [-9.93, -4.17, 14.83], [-9.93, -1.33, 14.87], [-3.97, -8.52, 16.27], [-9.93, -0.06, 16.27], [-3.97, -11.29, 16.27], [-9.93, -1.33, 17.66], [-9.93, -4.17, 17.71], [-3.97, -11.36, 19.1], [-9.93, -2.9, 19.1], [-3.97, -8.45, 19.1], [-9.93, -4.16, 20.48], [-9.92, -1.34, 20.57], [-3.98, -8.49, 21.91], [-2.03, -5.75, 21.96], [-11.88, -5.6, 21.97], [-9.9, -1.23, 23.42], [-9.91, -4.14, 23.29], [-3.99, -11.32, 24.87], [-9.93, -3.03, 24.71], [-3.96, -8.35, 24.77], [-9.94, -4.25, 25.94], [-9.32, -0.05, 39.65], [-4.92, -4.6, 39.06], [-2.41, -4.18, 37.69], [-7.67, 0.17, 37.51], [-3.57, -6.22, 36.16], [-8.7, 1.73, 35.55], [-4.41, -4.65, 32.6], [-8.83, -0.07, 31.99], [-3.39, -6.2, 30.64], [-6.04, -4.88, 30.43], [-2.23, -4.18, 29.11], [-5.04, -6.44, 28.48], [-2.17, -2.32, 39.65], [-5.72, -1.19, 39.06], [-3.2, -0.77, 37.69], [-8.47, 3.58, 37.51], [-4.36, -2.81, 36.16], [-1.56, -0.55, 35.55], [-5.18, -1.22, 32.62], [-1.66, -2.35, 31.96], [-4.19, -2.77, 30.66], [-6.86, -1.48, 30.5], [-3.0, -0.79, 29.06], [-5.83, -2.99, 28.52], [-8.52, -3.46, 39.65], [-4.13, -8.01, 39.06], [-9.56, -1.91, 37.69], [-6.88, -3.24, 37.51], [-10.72, -3.95, 36.16], [-7.91, -1.68, 35.55], [-3.61, -8.08, 32.58], [-8.02, -3.52, 31.99], [-10.52, -3.95, 30.63], [-5.25, -8.32, 30.41], [-9.35, -1.91, 29.09], [-4.19, -9.84, 28.47], [-7.73, -6.87, 39.65], [-11.28, -5.74, 39.06], [-8.76, -5.32, 37.69], [-6.09, -6.65, 37.51], [-5.95, 4.0, 36.16], [-7.12, -5.09, 35.55], [-10.76, -5.81, 32.57], [-7.22, -6.92, 31.94], [-9.73, -7.35, 30.61], [-0.48, -0.34, 30.41], [-8.54, -5.33, 29.07], [-7.4, 3.78, 28.45], [-2.96, 1.09, 39.65], [-6.51, 2.22, 39.06], [-4.0, 2.64, 37.69], [-5.29, -10.06, 37.51], [-5.16, 0.6, 36.16], [-6.32, -8.5, 35.55], [-5.98, 2.17, 32.57], [-2.46, 1.04, 31.94], [-4.97, 0.6, 30.62], [-7.64, 1.93, 30.43], [-3.79, 2.62, 29.05], [-6.67, 0.33, 28.51]], "largest_force_eV_per_A": 0.047}, "notes_on_the_results": {"warnings": ["BaTiO₃'s bare levels, and so the dipole, are those of its partly filled plane, and may be far from a real surface's. So may the line-up, where the crystals hardly bond.", "WTe₂ has few states at its Fermi level, which its faces, strain or doping can therefore move, and it's calculated without spin–orbit coupling."]}, "run_times": ["structure search with the learned potential PET-MAD and D3 (235 atoms): 676 s on 16 vCPUs (AMD EPYC).", "r²SCAN+rVV10 potentials and edges of a bulk crystal in our DFT code (5 atoms): 17 s on 16 vCPUs (Intel Xeon).", "HSE06 band edges of a bulk crystal in our DFT code (5 atoms): 19 s on 16 vCPUs (Intel Xeon).", "r²SCAN+rVV10 relaxation of a slab in our DFT code, 3 runs (60 to 235 atoms): 238 to 2,404 s each on 16 vCPUs (Intel Xeon).", "r²SCAN+rVV10 single point of a slab in our DFT code (235 atoms): 611 s on 60 vCPUs (AMD EPYC).", "r²SCAN+rVV10 single point of a slab in our DFT code, 2 runs (60 to 175 atoms): 88 to 599 s each on 16 vCPUs (Intel Xeon)."]}